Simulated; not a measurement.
{"series": "Diffusion of Cr along the Σ7 (21-30)[0001] symmetric tilt boundary of metals", "what_changes": "the host", "about": "These values are gathered from the members' own records, and the series may have further members that aren't given here. A pair of members is compared in the methods that have both. The methods disagree on it if two put it in opposite orders, each by more than any stated margin, and it's otherwise too close to tell if one is within that margin. Signs are counted likewise. A percentage is null where the mean size is within the margin. Agreement between methods doesn't show that they're right.", "quantities": [{"quantity": "activation energy in the easiest direction, in eV", "methods_and_checks": [{"for": ["Co (hcp)"], "about": "Each activation energy counts from the lowest state in its own cell, so a boundary that binds the mover can have a higher one than the crystal and still carry more. H, B, C, N and O were made to travel only as interstitials. This sort missed its lab check, of activation energies in metals. Differences between guests in one metal were off by 0.41 eV, or 148% of their measured size. Differences between metals' self-diffusion were off by 0.50 eV, or 54% of their measured size. Most guests' measurements are of the triple product, which includes segregation, and were compared with the route's top over the guest in the perfect crystal. The median of three of our higher-energy boundaries stood for a polycrystal. Each was taken in its easiest direction, though a real polycrystal needs the harder ones too."}, {"for": ["Ru (hcp)"], "about": "r²SCAN forms and saddles in the DFT code, from a learned potential's search, with the other methods as single points on those structures, scaled to their own lattices. They're at 0 K, with one defect in a small periodic cell. Each activation energy counts from the lowest state in its own cell, so a boundary that binds the mover can have a higher one than the crystal and still carry more. H, B, C, N and O were made to travel only as interstitials. This sort missed its lab check, of activation energies in metals. Differences between guests in one metal were off by 0.41 eV, or 148% of their measured size. Differences between metals' self-diffusion were off by 0.50 eV, or 54% of their measured size. Most guests' measurements are of the triple product, which includes segregation, and were compared with the route's top over the guest in the perfect crystal. The median of three of our higher-energy boundaries stood for a polycrystal. Each was taken in its easiest direction, though a real polycrystal needs the harder ones too."}], "members": [{"member": "Co (hcp)"}, {"member": "Ru (hcp)", "note": "For Cr as an interstitial, or on a site beside an interstitial Ru atom, at the boundary: in this narrow cell it can travel through its periodic image, by a closed row of displaced atoms or by leaving a part of itself behind, which is no lone defect's route. Such forms, and the hops whose proposed paths do so, were set aside. ", "r²SCAN": 2.1, "PBEsol": 2.22, "RPBE": 1.96}]}, {"quantity": "segregation energy of the lowest state, in eV (negative where it's bound)", "methods_and_checks": [{"for": ["Co (hcp)"], "about": "Each activation energy counts from the lowest state in its own cell, so a boundary that binds the mover can have a higher one than the crystal and still carry more. H, B, C, N and O were made to travel only as interstitials. This sort missed its lab check, of activation energies in metals. Differences between guests in one metal were off by 0.41 eV, or 148% of their measured size. Differences between metals' self-diffusion were off by 0.50 eV, or 54% of their measured size. Most guests' measurements are of the triple product, which includes segregation, and were compared with the route's top over the guest in the perfect crystal. The median of three of our higher-energy boundaries stood for a polycrystal. Each was taken in its easiest direction, though a real polycrystal needs the harder ones too."}, {"for": ["Ru (hcp)"], "about": "r²SCAN forms and saddles in the DFT code, from a learned potential's search, with the other methods as single points on those structures, scaled to their own lattices. They're at 0 K, with one defect in a small periodic cell. Each activation energy counts from the lowest state in its own cell, so a boundary that binds the mover can have a higher one than the crystal and still carry more. H, B, C, N and O were made to travel only as interstitials. This sort missed its lab check, of activation energies in metals. Differences between guests in one metal were off by 0.41 eV, or 148% of their measured size. Differences between metals' self-diffusion were off by 0.50 eV, or 54% of their measured size. Most guests' measurements are of the triple product, which includes segregation, and were compared with the route's top over the guest in the perfect crystal. The median of three of our higher-energy boundaries stood for a polycrystal. Each was taken in its easiest direction, though a real polycrystal needs the harder ones too."}], "members": [{"member": "Co (hcp)"}, {"member": "Ru (hcp)", "note": "For Cr as an interstitial, or on a site beside an interstitial Ru atom, at the boundary: in this narrow cell it can travel through its periodic image, by a closed row of displaced atoms or by leaving a part of itself behind, which is no lone defect's route. Such forms, and the hops whose proposed paths do so, were set aside. ", "r²SCAN": -0.42, "PBEsol": -0.49, "RPBE": -0.43}]}, {"quantity": "activation energy in the easiest direction less the perfect crystal's, in eV", "methods_and_checks": [{"for": ["Co (hcp)"], "about": "Each activation energy counts from the lowest state in its own cell, so a boundary that binds the mover can have a higher one than the crystal and still carry more. H, B, C, N and O were made to travel only as interstitials. This sort missed its lab check, of activation energies in metals. Differences between guests in one metal were off by 0.41 eV, or 148% of their measured size. Differences between metals' self-diffusion were off by 0.50 eV, or 54% of their measured size. Most guests' measurements are of the triple product, which includes segregation, and were compared with the route's top over the guest in the perfect crystal. The median of three of our higher-energy boundaries stood for a polycrystal. Each was taken in its easiest direction, though a real polycrystal needs the harder ones too."}, {"for": ["Ru (hcp)"], "about": "r²SCAN forms and saddles in the DFT code, from a learned potential's search, with the other methods as single points on those structures, scaled to their own lattices. They're at 0 K, with one defect in a small periodic cell. Each activation energy counts from the lowest state in its own cell, so a boundary that binds the mover can have a higher one than the crystal and still carry more. H, B, C, N and O were made to travel only as interstitials. This sort missed its lab check, of activation energies in metals. Differences between guests in one metal were off by 0.41 eV, or 148% of their measured size. Differences between metals' self-diffusion were off by 0.50 eV, or 54% of their measured size. Most guests' measurements are of the triple product, which includes segregation, and were compared with the route's top over the guest in the perfect crystal. The median of three of our higher-energy boundaries stood for a polycrystal. Each was taken in its easiest direction, though a real polycrystal needs the harder ones too."}], "members": [{"member": "Co (hcp)"}, {"member": "Ru (hcp)", "note": "For Cr as an interstitial, or on a site beside an interstitial Ru atom, at the boundary: in this narrow cell it can travel through its periodic image, by a closed row of displaced atoms or by leaving a part of itself behind, which is no lone defect's route. Such forms, and the hops whose proposed paths do so, were set aside. ", "r²SCAN": -2.88, "PBEsol": -2.98, "RPBE": -2.63}]}, {"quantity": "activation energy of that mover's dilute flux in the easiest direction less the perfect crystal's, in eV (with the segregation energy counted)", "methods_and_checks": [{"for": ["Co (hcp)"], "about": "Each activation energy counts from the lowest state in its own cell, so a boundary that binds the mover can have a higher one than the crystal and still carry more. H, B, C, N and O were made to travel only as interstitials. This sort missed its lab check, of activation energies in metals. Differences between guests in one metal were off by 0.41 eV, or 148% of their measured size. Differences between metals' self-diffusion were off by 0.50 eV, or 54% of their measured size. Most guests' measurements are of the triple product, which includes segregation, and were compared with the route's top over the guest in the perfect crystal. The median of three of our higher-energy boundaries stood for a polycrystal. Each was taken in its easiest direction, though a real polycrystal needs the harder ones too."}, {"for": ["Ru (hcp)"], "about": "r²SCAN forms and saddles in the DFT code, from a learned potential's search, with the other methods as single points on those structures, scaled to their own lattices. They're at 0 K, with one defect in a small periodic cell. Each activation energy counts from the lowest state in its own cell, so a boundary that binds the mover can have a higher one than the crystal and still carry more. H, B, C, N and O were made to travel only as interstitials. This sort missed its lab check, of activation energies in metals. Differences between guests in one metal were off by 0.41 eV, or 148% of their measured size. Differences between metals' self-diffusion were off by 0.50 eV, or 54% of their measured size. Most guests' measurements are of the triple product, which includes segregation, and were compared with the route's top over the guest in the perfect crystal. The median of three of our higher-energy boundaries stood for a polycrystal. Each was taken in its easiest direction, though a real polycrystal needs the harder ones too."}], "members": [{"member": "Co (hcp)"}, {"member": "Ru (hcp)", "note": "For Cr as an interstitial, or on a site beside an interstitial Ru atom, at the boundary: in this narrow cell it can travel through its periodic image, by a closed row of displaced atoms or by leaving a part of itself behind, which is no lone defect's route. Such forms, and the hops whose proposed paths do so, were set aside. ", "r²SCAN": -3.3, "PBEsol": -3.47, "RPBE": -3.06}]}]}